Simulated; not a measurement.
{"series": "Reactions with HBr in the gas: protolysis, by its H–Br, at a precursor's Cp", "what_changes": "the precursor, which may be a fragment of one or the product of its earlier exchanges, and may never have been made", "about": "These values are gathered from the members' own records, and the series may have further members that aren't given here. A pair of members is compared in the methods that have both. The methods disagree on it if two put it in opposite orders, each by more than any stated margin, and it's otherwise too close to tell if one is within that margin. Signs are counted likewise. A percentage is null where the mean size is within the margin. Agreement between methods doesn't show that they're right.", "quantities": [{"quantity": "the reaction's enthalpy at 298 K, in kJ/mol", "methods_and_checks": ["Single points in def2-TZVPD in PySCF, on ωB97X-D3(BJ) structures (or in a few cases ωB97X-V's) that the learned potential OrbMol-v2 proposed, with harmonic thermal terms. Each is one reaction of free molecules in the gas, which was listed by rule, and the pair may react faster in another way. Against measurements on small molecules, ωB97M-V missed three of our five marks. Its reaction enthalpies are off by 7 kJ/mol on average (8%) in 27 cases with no transition metal, which passed, and by 20 (24%) in 14 with one, which missed. Its 16 rates of abstraction are off threefold on average, which passed. Its 12 other rates are off twentyfold, and their changes between like cases by 106%, which missed. The worst are its only two of transition metals: Ti(NMe2)4 with NH3 is ten million times too slow, for no known reason, and Fe(CO)4 with H2, which changes spin, 20,000 times too fast. Its 20 activation energies are off by 7 kJ/mol (42%), which missed. In that order CCSD(T), which lacks that Ti case, is off by 6%, 16%, elevenfold, eightfold and 21%. Four more cases have no calculated rate. Nearly all the rates are of silanes and germanes, and none is of Mo, W, Ru, Rh or Ir, nor of an exchange between centres, a silylation, an addition to an oxo or a transfer of O."], "members": [{"member": "InCp + HBr → InBr + CpH (Cp is cyclopentadienyl, C5H5)", "ωB97M-V": -42.7, "PW6B95-D3(BJ)": -38.9, "PBE0-D3(BJ)": -44.0, "r²SCAN-D4": -39.1}, {"member": "MnCp2 + HBr → MnCpBr + CpH (Cp is cyclopentadienyl, C5H5) (MnCp2 as a sextet) (MnCpBr as a sextet)", "note": "Its own record has doubts.", "ωB97M-V": -61.4, "PW6B95-D3(BJ)": -59.9, "PBE0-D3(BJ)": -67.3, "r²SCAN-D4": -65.2}, {"member": "Ni(CH2CHCH2)Cp + HBr → Ni(CH2CHCH2)Br + CpH (Cp is cyclopentadienyl, C5H5)", "note": "Its own record has doubts.", "ωB97M-V": 30.3, "PW6B95-D3(BJ)": 32.2, "PBE0-D3(BJ)": 28.2, "r²SCAN-D4": 43.9}, {"member": "NiCp2 + HBr → NiCpBr + CpH (Cp is cyclopentadienyl, C5H5) (NiCp2 as a triplet) (NiCpBr as a triplet)", "note": "Its own record has doubts.", "ωB97M-V": -6.7, "PW6B95-D3(BJ)": -3.7, "PBE0-D3(BJ)": -10.2, "r²SCAN-D4": 0.4}, {"member": "Pt(CH3)3Cp + HBr → Pt(CH3)3Br + CpH (Cp is cyclopentadienyl, C5H5)", "ωB97M-V": 27.6, "PW6B95-D3(BJ)": 22.4, "PBE0-D3(BJ)": 18.9, "r²SCAN-D4": 13.2}, {"member": "Rh(C2H4)2Cp + HBr → Rh(C2H4)2Br + CpH (Cp is cyclopentadienyl, C5H5)", "ωB97M-V": 75.3, "PW6B95-D3(BJ)": 70.5, "PBE0-D3(BJ)": 70.0, "r²SCAN-D4": 72.0}, {"member": "Rh(CH2CHCHCH2)Cp + HBr → Rh(CH2CHCHCH2)Br + CpH (Cp is cyclopentadienyl, C5H5)", "ωB97M-V": 79.0, "PW6B95-D3(BJ)": 76.8, "PBE0-D3(BJ)": 73.7, "r²SCAN-D4": 73.6}, {"member": "Rh(cod)Cp + HBr → Rh(cod)Br + CpH (cod is 1,5-cyclooctadiene, C8H12) (Cp is cyclopentadienyl, C5H5)", "ωB97M-V": 63.0, "PW6B95-D3(BJ)": 57.0, "PBE0-D3(BJ)": 55.9, "r²SCAN-D4": 57.9}, {"member": "RhCp(CO)2 + HBr → RhBr(CO)2 + CpH (Cp is cyclopentadienyl, C5H5)", "note": "Its own record has doubts.", "ωB97M-V": 80.3, "PW6B95-D3(BJ)": 81.0, "PBE0-D3(BJ)": 78.1, "r²SCAN-D4": 81.9}, {"member": "Ru(C2H5)Cp(CO)2 + HBr → Ru(C2H5)Br(CO)2 + CpH (Cp is cyclopentadienyl, C5H5)", "ωB97M-V": 88.9, "PW6B95-D3(BJ)": 79.8, "PBE0-D3(BJ)": 78.2, "r²SCAN-D4": 75.3}, {"member": "RuCp2 + HBr → RuCpBr + CpH (Cp is cyclopentadienyl, C5H5)", "ωB97M-V": 181.5, "PW6B95-D3(BJ)": 180.1, "PBE0-D3(BJ)": 178.1, "r²SCAN-D4": 172.9}, {"member": "TaCp(CO)4 + HBr → TaBr(CO)4 + CpH (Cp is cyclopentadienyl, C5H5)", "ωB97M-V": 90.4, "PW6B95-D3(BJ)": 93.0, "PBE0-D3(BJ)": 84.7, "r²SCAN-D4": 76.3}, {"member": "TaH3Cp2 + HBr → TaH3CpBr + CpH (Cp is cyclopentadienyl, C5H5)", "ωB97M-V": 68.1, "PW6B95-D3(BJ)": 75.2, "PBE0-D3(BJ)": 69.3, "r²SCAN-D4": 59.8}, {"member": "WH2Cp2 + HBr → WH2CpBr + CpH (Cp is cyclopentadienyl, C5H5)", "ωB97M-V": 120.4, "PW6B95-D3(BJ)": 123.7, "PBE0-D3(BJ)": 120.5, "r²SCAN-D4": 108.9}], "agreement": {"margin": 4.0, "all methods": {"on_each_member's_sign": {"agree": 13, "disagree": 0, "too_close_to_tell": 1}, "on_each_pair's_order": {"agree": 79, "disagree": 3, "too_close_to_tell": 9}}, "PW6B95-D3(BJ) against ωB97M-V": {"on_each_member's_sign": {"agree": 13, "disagree": 0, "too_close_to_tell": 1}, "on_each_pair's_order": {"agree": 83, "disagree": 1, "too_close_to_tell": 7}, "mean_difference": -0.343, "mean_absolute_difference_as_percent_of_the_mean_size": 5.2, "mean_absolute_difference_in_changes_between_members_as_percent_of_their_mean_size": 7.4}, "PBE0-D3(BJ) against ωB97M-V": {"on_each_member's_sign": {"agree": 14, "disagree": 0}, "on_each_pair's_order": {"agree": 85, "disagree": 0, "too_close_to_tell": 6}, "mean_difference": -4.28, "mean_absolute_difference_as_percent_of_the_mean_size": 6.2, "mean_absolute_difference_in_changes_between_members_as_percent_of_their_mean_size": 5.4}, "r²SCAN-D4 against ωB97M-V": {"on_each_member's_sign": {"agree": 13, "disagree": 0, "too_close_to_tell": 1}, "on_each_pair's_order": {"agree": 81, "disagree": 2, "too_close_to_tell": 8}, "mean_difference": -4.44, "mean_absolute_difference_as_percent_of_the_mean_size": 11.2, "mean_absolute_difference_in_changes_between_members_as_percent_of_their_mean_size": 13.5}}}, {"quantity": "the enthalpy of the fastest path's highest saddle over the free reactants at 298 K, in kJ/mol", "methods_and_checks": ["Single points in def2-TZVPD in PySCF, on ωB97X-D3(BJ) structures (or in a few cases ωB97X-V's) that the learned potential OrbMol-v2 proposed, with harmonic thermal terms. Each is one reaction of free molecules in the gas, which was listed by rule, and the pair may react faster in another way. Against measurements on small molecules, ωB97M-V missed three of our five marks. Its reaction enthalpies are off by 7 kJ/mol on average (8%) in 27 cases with no transition metal, which passed, and by 20 (24%) in 14 with one, which missed. Its 16 rates of abstraction are off threefold on average, which passed. Its 12 other rates are off twentyfold, and their changes between like cases by 106%, which missed. The worst are its only two of transition metals: Ti(NMe2)4 with NH3 is ten million times too slow, for no known reason, and Fe(CO)4 with H2, which changes spin, 20,000 times too fast. Its 20 activation energies are off by 7 kJ/mol (42%), which missed. In that order CCSD(T), which lacks that Ti case, is off by 6%, 16%, elevenfold, eightfold and 21%. Four more cases have no calculated rate. Nearly all the rates are of silanes and germanes, and none is of Mo, W, Ru, Rh or Ir, nor of an exchange between centres, a silylation, an addition to an oxo or a transfer of O."], "members": [{"member": "InCp + HBr → InBr + CpH (Cp is cyclopentadienyl, C5H5)", "ωB97M-V": 39.1, "PW6B95-D3(BJ)": 27.2, "PBE0-D3(BJ)": 14.3, "r²SCAN-D4": 12.4}, {"member": "MnCp2 + HBr → MnCpBr + CpH (Cp is cyclopentadienyl, C5H5) (MnCp2 as a sextet) (MnCpBr as a sextet)", "note": "Its own record has doubts.", "ωB97M-V": 10.3, "PW6B95-D3(BJ)": 5.7, "PBE0-D3(BJ)": -2.8, "r²SCAN-D4": -5.3}, {"member": "Ni(CH2CHCH2)Cp + HBr → Ni(CH2CHCH2)Br + CpH (Cp is cyclopentadienyl, C5H5)", "note": "Its own record has doubts.", "ωB97M-V": 51.7, "PW6B95-D3(BJ)": 42.5, "PBE0-D3(BJ)": 30.3, "r²SCAN-D4": 21.5}, {"member": "NiCp2 + HBr → NiCpBr + CpH (Cp is cyclopentadienyl, C5H5) (NiCp2 as a triplet) (NiCpBr as a triplet)", "note": "Its own record has doubts.", "ωB97M-V": 63.2, "PW6B95-D3(BJ)": 59.8, "PBE0-D3(BJ)": 45.8, "r²SCAN-D4": 45.7}, {"member": "Pt(CH3)3Cp + HBr → Pt(CH3)3Br + CpH (Cp is cyclopentadienyl, C5H5)", "ωB97M-V": 74.4, "PW6B95-D3(BJ)": 64.4, "PBE0-D3(BJ)": 58.4, "r²SCAN-D4": 50.0}, {"member": "Rh(C2H4)2Cp + HBr → Rh(C2H4)2Br + CpH (Cp is cyclopentadienyl, C5H5)", "ωB97M-V": 81.1, "PW6B95-D3(BJ)": 72.8, "PBE0-D3(BJ)": 67.9, "r²SCAN-D4": 58.8}, {"member": "Rh(CH2CHCHCH2)Cp + HBr → Rh(CH2CHCHCH2)Br + CpH (Cp is cyclopentadienyl, C5H5)", "ωB97M-V": 79.2, "PW6B95-D3(BJ)": 74.3, "PBE0-D3(BJ)": 67.5, "r²SCAN-D4": 59.7}, {"member": "Rh(cod)Cp + HBr → Rh(cod)Br + CpH (cod is 1,5-cyclooctadiene, C8H12) (Cp is cyclopentadienyl, C5H5)", "ωB97M-V": 60.0, "PW6B95-D3(BJ)": 51.2, "PBE0-D3(BJ)": 42.2, "r²SCAN-D4": 34.2}, {"member": "RhCp(CO)2 + HBr → RhBr(CO)2 + CpH (Cp is cyclopentadienyl, C5H5)", "note": "Its own record has doubts.", "ωB97M-V": 97.5, "PW6B95-D3(BJ)": 89.9, "PBE0-D3(BJ)": 80.9, "r²SCAN-D4": 74.5}, {"member": "Ru(C2H5)Cp(CO)2 + HBr → Ru(C2H5)Br(CO)2 + CpH (Cp is cyclopentadienyl, C5H5)", "ωB97M-V": 119.8, "PW6B95-D3(BJ)": 112.7, "PBE0-D3(BJ)": 106.7, "r²SCAN-D4": 97.4}, {"member": "RuCp2 + HBr → RuCpBr + CpH (Cp is cyclopentadienyl, C5H5)", "ωB97M-V": 135.0, "PW6B95-D3(BJ)": 125.7, "PBE0-D3(BJ)": 121.2, "r²SCAN-D4": 109.4}, {"member": "TaCp(CO)4 + HBr → TaBr(CO)4 + CpH (Cp is cyclopentadienyl, C5H5)", "ωB97M-V": 136.1, "PW6B95-D3(BJ)": 132.9, "PBE0-D3(BJ)": 128.1, "r²SCAN-D4": 123.4}], "agreement": {"margin": 4.0, "all methods": {"on_each_member's_sign": {"agree": 11, "disagree": 1}, "on_each_pair's_order": {"agree": 63, "disagree": 0, "too_close_to_tell": 3}}, "PW6B95-D3(BJ) against ωB97M-V": {"on_each_member's_sign": {"agree": 12, "disagree": 0}, "on_each_pair's_order": {"agree": 63, "disagree": 0, "too_close_to_tell": 3}, "mean_difference": -7.36, "mean_absolute_difference_as_percent_of_the_mean_size": 9.3, "mean_absolute_difference_in_changes_between_members_as_percent_of_their_mean_size": 7.3}, "PBE0-D3(BJ) against ωB97M-V": {"on_each_member's_sign": {"agree": 11, "disagree": 0, "too_close_to_tell": 1}, "on_each_pair's_order": {"agree": 63, "disagree": 0, "too_close_to_tell": 3}, "mean_difference": -15.6, "mean_absolute_difference_as_percent_of_the_mean_size": 19.7, "mean_absolute_difference_in_changes_between_members_as_percent_of_their_mean_size": 11.4}, "r²SCAN-D4 against ωB97M-V": {"on_each_member's_sign": {"agree": 11, "disagree": 1}, "on_each_pair's_order": {"agree": 63, "disagree": 0, "too_close_to_tell": 3}, "mean_difference": -22.1, "mean_absolute_difference_as_percent_of_the_mean_size": 28.0, "mean_absolute_difference_in_changes_between_members_as_percent_of_their_mean_size": 13.1}}}]}